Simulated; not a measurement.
{"subject": "Segregation of F to the Σ9 (221)[1-10] symmetric tilt boundary of Ir (fcc)", "series": ["Guests at the Σ9 (221)[1-10] symmetric tilt boundary of Ir (fcc), in which the guest changes", "F at the grain boundaries of Ir (fcc), in which the boundary changes", "F at the Σ9 (221)[1-10] symmetric tilt boundary of fcc metals, in which the host changes"], "method": "Plane-wave PAW r²SCAN, at a cutoff of 570 eV, with no spin–orbit coupling, zero-point energy or entropy. The periodic cell has 152 sites and one guest for every 0.89 nm² of the boundary, 9.8 Å from its images. Its size is fixed, and its second boundary, whose atoms are held, is 12.5 Å away. The learned potential PET-MAD proposed forms at the boundary from 56 starts. r²SCAN relaxed 7 of those forms, mostly the likeliest to be lowest. The perfect crystal, in a cell of 108 sites, was searched likewise. The starts had the guest both on sites and in holes, and an atom that it replaces goes to the perfect crystal. A guest beside a vacancy wasn't tried, and a large one may lie lower there. Relaxations ran to 0.015 eV/Å, looser than the program's default, on 4 k-points with a Gaussian smearing of 0.25 eV. Each energy is a single point on 28 k-points, at a smearing of 0.15 eV, with a search for lower electronic states, extrapolated to no smearing. In those the program solves a few k-points and interpolates to the rest, which isn't its default, and the search's trials take a coarser mesh. The other cells' meshes are about as dense. The other methods are such single points on r²SCAN's lowest structures, scaled to their own volume of Ir: PBEsol (510 eV, lengths × 0.9959) and RPBE (510 eV, lengths × 1.011). Neighbours are an element's atoms up to 1.25 times as far as its nearest. A segregation energy is a form's energy less that of the guest's lowest form in the perfect crystal, so a negative one means that the boundary binds it. Whether the guest would dissolve or precipitate isn't tested.", "known_errors": "In our tests on 14 cases in metals, twice the area moved the lowest segregation energy by 0.04 eV on average (6% of the mean size, and at most 0.20 eV), and the change in the work of separation by 0.05 eV on average (5% of the mean size, and at most 0.39 eV). Harder searches on other potentials found a form over 0.05 eV lower, in the bulk or at the boundary, in none of 40 random cases, and on the faces in 1 of 40.", "lab_check": "This sort missed its lab check, of segregation energies in metals. Differences between guests' enthalpies in one metal were off by 0.43 eV, or 139% of their measured size. The median of three of our higher-energy boundaries stood for a polycrystal. Ours is the lowest site's energy at 0 K, while a measurement is made hot, and averages over many sites.", "clean_boundary": {"method": "r²SCAN", "crystal": "fcc", "sigma": 9, "disorientation_deg": 38.94, "energy_J_m2": 1.286, "excess_volume_A": 0.3, "work_of_separation_J_m2": 4.45, "roomiest_hole_radius_A": 2.12, "roomiest_hole_radius_in_the_bulk_A": 1.92, "repeat_in_coincidence_cells": 1, "found_by": "A search of 1,811 trials on interatomic potentials, ranked by the learned PET-MAD, varied the grains' slide, the boundary's number of atoms and its repeat, at the crystal's composition. r²SCAN relaxed the lowest candidates, and this is the lowest of those that ended soundly, or the simplest that ties with it."}, "in_the_perfect_crystal": [{"form": "in place of Ir", "r²SCAN": {"site_without_the_guest": {"neighbours": "12 Ir at a mean 2.72 Å", "Voronoi_volume_A3": 14.2}, "guest_off_that_site_A": 0.55, "guest_to_neighbours_A": {"Ir": [2.35, 2.35, 2.35, 2.79, 2.79, 2.79, 2.79, 2.79, 2.79]}, "guest_Voronoi_volume_A3": 14.2, "largest_move_of_the_host_A": 0.06, "guest_Bader_charge_e": -0.66}}], "at_the_boundary": [{"form": "in place of Ir, 0.4 Å from the plane (the roomiest site)", "such_places_per_nm2": 9.02, "r²SCAN": {"site_without_the_guest": {"neighbours": "10 Ir at a mean 2.68 Å", "Voronoi_volume_A3": 15.4}, "guest_off_that_site_A": 0.75, "guest_to_neighbours_A": {"Ir": [2.01]}, "guest_Voronoi_volume_A3": 15.9, "largest_move_of_the_host_A": 0.06, "guest_Bader_charge_e": -0.66, "segregation_energy_eV": -1.78}}, {"form": "in place of Ir, 0.6 Å from the plane", "such_places_per_nm2": 9.02, "r²SCAN": {"site_without_the_guest": {"neighbours": "10 Ir at a mean 2.67 Å", "Voronoi_volume_A3": 14.9}, "guest_off_that_site_A": 1.0, "guest_to_neighbours_A": {"Ir": [2.02, 2.34, 2.35]}, "guest_Voronoi_volume_A3": 15.5, "largest_move_of_the_host_A": 0.14, "guest_Bader_charge_e": -0.66, "segregation_energy_eV": -1.25}}, {"form": "in place of Ir, 1.6 Å from the plane", "such_places_per_nm2": 9.02, "r²SCAN": {"site_without_the_guest": {"neighbours": "11 Ir at a mean 2.71 Å", "Voronoi_volume_A3": 15.1}, "guest_off_that_site_A": 0.96, "guest_to_neighbours_A": {"Ir": [2.17, 2.17, 2.7, 2.7]}, "guest_Voronoi_volume_A3": 15.6, "largest_move_of_the_host_A": 0.07, "guest_Bader_charge_e": -0.65, "segregation_energy_eV": -1.08}}, {"form": "in place of Ir, 1.5 Å from the plane", "such_places_per_nm2": 9.02, "r²SCAN": {"site_without_the_guest": {"neighbours": "11 Ir at a mean 2.72 Å", "Voronoi_volume_A3": 15.1}, "guest_off_that_site_A": 0.86, "guest_to_neighbours_A": {"Ir": [2.19, 2.2]}, "guest_Voronoi_volume_A3": 15.8, "largest_move_of_the_host_A": 0.06, "guest_Bader_charge_e": -0.65, "segregation_energy_eV": -0.96}}, {"form": "interstitial, 0.5 Å from the plane", "such_places_per_nm2": 9.02, "r²SCAN": {"nearest_site_of_the_clean_cell_A": 1.69, "guest_to_neighbours_A": {"Ir": [1.96, 2.14, 2.25]}, "guest_Voronoi_volume_A3": 12.9, "largest_move_of_the_host_A": 0.27, "guest_Bader_charge_e": -0.67, "segregation_energy_eV": -0.55}}, {"form": "in place of Ir, 3.0 Å from the plane (the tightest site)", "such_places_per_nm2": 9.02, "r²SCAN": {"site_without_the_guest": {"neighbours": "12 Ir at a mean 2.71 Å", "Voronoi_volume_A3": 14.0}, "guest_off_that_site_A": 0.38, "guest_to_neighbours_A": {"Ir": [2.24, 2.5, 2.53, 2.64, 2.67, 2.75, 2.8]}, "guest_Voronoi_volume_A3": 14.0, "largest_move_of_the_host_A": 0.1, "guest_Bader_charge_e": -0.66, "segregation_energy_eV": -0.43}}], "lowest_form": {"segregation_energy_eV": {"r²SCAN": -1.78, "PBEsol": -1.73, "RPBE": -1.66}, "agreement": "The methods agree on the sign. In r²SCAN, PBEsol and RPBE the boundary binds the guest. They span 0.12 eV, or 7% of the largest."}, "cohesion": {"method": "The cell is parted at the weakest cut that was found for the clean boundary (others may be as weak) by 13 Å of vacuum, with a dipole correction, and relaxed. The change in the work of separation is the guest's energy on the faces less that in its lowest form at the boundary (Rice and Wang's measure), so a positive one strengthens it and a negative one embrittles it. This is ideal brittle parting, with no plasticity, and it matters only as far as the guest gathers there. r²SCAN relaxed 4 of the potential's forms on the faces.", "lab_check": "This sort passed its lab check, of the sign of a guest's effect on cohesion in metals. Most of those measurements are loose, and the size of the change is unchecked.", "with_the_guest_in_its_lowest_form_on_or_just_under_either_face": {"form": "added, 1.9 Å beyond the outermost plane of a face", "r²SCAN": {"guest_to_neighbours_A": {"Ir": [1.92]}, "largest_move_of_the_host_A": 0.08, "guest_Bader_charge_e": -0.59, "change_in_work_function_eV": 0.54, "segregation_energy_eV": -4.9}, "change_in_work_of_separation_eV_per_guest": {"r²SCAN": -3.12, "PBEsol": -3.34, "RPBE": -3.26}, "at_this_coverage": {"r²SCAN": {"J_m2": -0.56, "percent_of_the_clean_work": -12.7}}, "agreement": "The methods agree on the sign. In r²SCAN, PBEsol and RPBE it lowers the work of separation of the boundary. They span 0.22 eV, or 7% of the largest."}, "with_the_guest_left_where_that_cut_finds_it": {"form": "1.4 Å beyond the outermost plane of a face, with one Ir site left empty 2.6 Å away", "r²SCAN": {"site_without_the_guest": {"neighbours": "9 Ir at a mean 2.68 Å"}, "guest_off_that_site_A": 2.56, "guest_to_neighbours_A": {"Ir": [2.11, 2.11]}, "largest_move_of_the_host_A": 0.09, "guest_Bader_charge_e": -0.62, "change_in_work_function_eV": 0.15, "segregation_energy_eV": -3.73}, "change_in_work_of_separation_eV_per_guest": {"r²SCAN": -1.94, "PBEsol": -1.97, "RPBE": -2.06}, "at_this_coverage": {"r²SCAN": {"J_m2": -0.35, "percent_of_the_clean_work": -7.9}}, "agreement": "The methods agree on the sign. In r²SCAN, PBEsol and RPBE it lowers the work of this parting, which isn't the easiest. They span 0.12 eV, or 6% of the largest."}}, "structure": {"about": "The lowest form at the boundary, relaxed in r²SCAN, in Å, from the guest outwards. The boundary is normal to z.", "cell": [[5.438, 8.156, 0.0], [-5.438, 8.156, 0.0], [0.0, 0.0, 24.958]], "atoms": "F 0.00 0.00 0.00; Ir 0.00 -1.78 0.93; Ir -1.31 2.26 -0.12; Ir 1.31 2.26 -0.12; Ir 2.75 0.11 -0.75; Ir -2.75 0.11 -0.75; Ir 0.00 1.89 2.17; Ir -1.38 -2.26 -1.29; Ir 1.38 -2.26 -1.29; Ir 1.36 -0.36 2.83; Ir -1.36 -0.36 2.83; Ir 1.35 1.42 -2.61; Ir -1.35 1.42 -2.61; Ir 0.00 -0.85 -3.20; Ir -2.71 -1.77 0.96; Ir 2.71 -1.77 0.96; Ir 2.71 1.86 2.13; Ir -2.71 1.86 2.13; Ir 0.00 3.67 -1.98; Ir 2.70 -0.84 -3.23; Ir -2.70 -0.84 -3.23; Ir 0.00 -2.62 3.47; Ir 1.36 -3.95 1.56; Ir -1.36 -3.95 1.56; Ir -1.37 4.20 1.57; Ir 1.37 4.20 1.57; Ir 0.00 1.00 4.73; Ir 0.00 -4.46 -1.98; Ir 4.08 -0.36 2.82; Ir -4.08 -0.36 2.82; Ir 2.71 3.69 -1.97; Ir -2.71 3.69 -1.97; Ir 4.08 1.44 -2.63; Ir -4.08 1.43 -2.63; Ir 2.71 -2.62 3.47; Ir -2.71 -2.62 3.47; Ir -1.36 -3.10 -3.87; Ir 1.36 -3.10 -3.87; Ir 0.00 2.78 -4.54; Ir 1.35 0.50 -5.16; Ir -1.35 0.50 -5.16; Ir -1.36 3.26 4.10; Ir 1.36 3.26 4.10; Ir 2.72 1.00 4.72; Ir -2.72 1.00 4.72; Ir 1.36 -1.27 5.40; Ir -1.36 -1.27 5.40; Ir -2.71 2.78 -4.55; Ir 2.71 2.78 -4.55; Ir 1.35 -5.87 -0.12; Ir -1.35 -5.87 -0.12; Ir 0.00 -1.75 -5.81; Ir 1.36 5.91 -1.29; Ir -1.36 5.91 -1.29; Ir 0.00 6.37 0.97; Ir 0.00 5.52 3.45; Ir -1.36 5.06 -3.88; Ir 1.36 5.06 -3.88; Ir -1.36 -4.90 4.09; Ir 1.36 -4.90 4.09; Ir 4.07 0.50 -5.17; Ir -4.08 0.50 -5.17; Ir 2.71 -1.74 -5.81; Ir -2.72 -1.74 -5.81; Ir 0.00 -6.29 2.14; Ir -4.08 -1.28 5.39; Ir 4.08 -1.27 5.39; Ir 0.00 -3.56 6.01; Ir 0.00 -5.36 -4.54; Ir -1.36 2.35 6.66; Ir 1.36 2.35 6.66; Ir 0.00 0.11 7.30; Ir 0.00 1.88 -7.07; Ir 2.72 -3.56 6.02; Ir -2.72 -3.56 6.02; Ir 0.00 4.60 6.02; Ir -1.37 -4.00 -6.44; Ir 1.37 -4.00 -6.44; Ir -2.72 0.11 7.30; Ir 2.72 0.11 7.30; Ir 1.36 4.17 -6.45; Ir -1.36 4.17 -6.45; Ir 2.72 1.88 -7.08; Ir -2.72 1.88 -7.08; Ir 1.36 -0.38 -7.74; Ir -1.36 -0.38 -7.74; Ir 0.00 7.31 -3.25; Ir 0.00 -8.05 -0.74; Ir 1.36 -2.18 7.93; Ir -1.36 -2.18 7.93; Ir 0.00 -7.16 4.72; Ir 0.00 6.42 -5.81; Ir 0.00 -2.64 -8.35; Ir 4.08 -0.38 -7.74; Ir -4.08 -0.38 -7.74; Ir -1.36 -5.80 6.66; Ir 1.36 -5.80 6.66; Ir 2.72 -2.64 -8.37; Ir -2.72 -2.64 -8.37; Ir 0.00 3.71 8.60; Ir 1.36 1.45 9.22; Ir -1.36 1.45 9.22; Ir 0.00 -6.28 -7.07; Ir 1.36 3.25 -8.99; Ir -1.36 3.25 -9.00; Ir 0.00 -4.45 8.60; Ir 0.00 0.98 -9.65; Ir 2.72 3.71 8.60; Ir -2.72 3.71 8.60; Ir 0.00 -0.82 9.85; Ir -1.36 5.98 7.92; Ir 1.36 5.98 7.92; Ir 0.00 5.52 -8.37; Ir 2.72 0.98 -9.65; Ir -2.72 0.98 -9.65; Ir 4.08 1.45 9.22; Ir -4.08 1.45 9.22; Ir 2.72 -0.83 9.85; Ir -2.72 -0.82 9.85; Ir 1.36 -4.91 -8.99; Ir -1.36 -4.91 -8.99; Ir 1.36 -1.24 -10.33; Ir -1.36 -1.24 -10.33; Ir 0.00 -8.05 7.30; Ir -1.36 -3.09 10.50; Ir 1.36 -3.09 10.50; Ir 4.08 -1.24 -10.33; Ir -4.08 -1.24 -10.33; Ir 0.00 -3.57 -10.89; Ir 0.00 2.84 11.18; Ir -1.36 5.07 10.50; Ir 1.36 5.07 10.50; Ir 2.72 -3.57 -10.89; Ir -2.72 -3.57 -10.89; Ir 0.00 4.58 -10.89; Ir 1.36 0.50 11.74; Ir -1.36 0.51 11.74; Ir 1.36 2.40 -11.51; Ir -1.36 2.40 -11.51; Ir 2.72 2.84 11.18; Ir -2.72 2.84 11.18; Ir 0.00 -7.18 -9.65; Ir 0.00 7.33 9.85; Ir 0.00 -5.32 11.18; Ir 4.08 0.50 11.74; Ir -4.08 0.50 11.74; Ir 0.00 -1.68 12.36; Ir 2.72 -1.68 12.36; Ir -2.72 -1.68 12.36; Ir 1.36 -5.75 -11.51; Ir -1.36 -5.75 -11.51; Ir 0.00 6.48 12.36"}, "run_times": ["relaxations with the learned potential PET-MAD, which propose the guest's sites, 3 runs (108 to 152 atoms): 100 to 401 s each on 16 vCPUs (AMD EPYC, Intel Xeon).", "r²SCAN relaxation, 5 runs (108 to 109 atoms): 135 to 604 s each on 8 vCPUs (AMD EPYC).", "r²SCAN single point, with a search for lower electronic states, in the DFT code, 2 runs (108 to 152 atoms): 302 to 891 s each on 16 vCPUs (AMD EPYC).", "r²SCAN single point, with a search for lower electronic states, in the DFT code (108 atoms): 50 s on one H100.", "PBEsol stresses of the perfect crystal, for its lattice, in the DFT code (1 atoms): 5 s on 16 vCPUs (AMD EPYC).", "PBEsol single point, with a search for lower electronic states, in the DFT code, 6 runs (108 to 153 atoms): 22 to 48 s each on one H200.", "RPBE stresses of the perfect crystal, for its lattice, in the DFT code (1 atoms): 5 s on 16 vCPUs (AMD EPYC).", "RPBE single point, with a search for lower electronic states, in the DFT code, 5 runs (108 to 153 atoms): 25 to 41 s each on one H200.", "RPBE single point, with a search for lower electronic states, in the DFT code (108 atoms): 30 s on one H100.", "r²SCAN relaxation, 3 runs (152 atoms): 17 to 19 s each on one H200.", "r²SCAN relaxation, 12 runs (152 to 153 atoms): 217 to 935 s each on 16 vCPUs (AMD EPYC, Intel Xeon).", "r²SCAN single point, with a search for lower electronic states, in the DFT code, 9 runs (152 to 153 atoms): 49 to 83 s each on one H200.", "PBEsol single point, with a search for lower electronic states, in the DFT code (152 atoms): 1,086 s on 16 vCPUs (Intel Xeon).", "RPBE single point, with a search for lower electronic states, in the DFT code (152 atoms): 667 s on 16 vCPUs (AMD EPYC)."]}